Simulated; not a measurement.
{"material": "Fm-3m HfN(100) on P-4m2 HgCdTe₂(001) [zincblende (100)]", "family": "metals on semiconductors and insulators", "design": {"substrate": "HgCdTe2", "film": "HfN", "fit": 1}, "method": "One abrupt interface between two stoichiometric slabs in vacuum, at 0 K, with the film strained to the substrate. Indices are on the axes of each space group's standard setting. Each crystal was relaxed beforehand in r²SCAN+rVV10 in VASP. The learned potential PET-MAD ranked its faces and endings, and with D3 chose the arrangement, and but for magnetic metals and some other magnets set the film's thinning and inner displacements and each slab's far face, which DFT holds as they are. r²SCAN+rVV10 in our DFT code (PAW, 480 eV, dipole correction) relaxed up to 6 Å on each side of the interface, and the same atoms of each slab alone, for up to three pairs of endings. The values are those of the pair with the highest work of separation less the cost of its two cuts, which is the potential's less what the bare slabs gain in DFT. Band edges are those of the unstrained bulk crystals in HSE06, plus any spin–orbit shift from r²SCAN in VASP, lined up by the atoms' potentials in each slab's middle, and followed to the interface along any field there.", "check_against_measurements": {"summary": "The barriers were compared with published measurements on 249 pairs, whatever face was measured and with a pair's two barriers related by its measured gap, and were 0.45 eV off for electrons and 0.53 for holes (root mean square), with the largest misses on wide gaps. Their differences between two substrates under one metal beat predicting none, though for electrons only narrowly without the gaps of over 5 eV, but those between two metals on one substrate didn't: they were 0.44 eV off against 0.38, though 70% of those measured at 0.2 eV or more had the right sign. The works were compared with those of 62 pairs, mostly from liquid drops on ceramics or glass and then raised by 28% (the median by which the solid metals' calculated surface energies exceed their liquids' measured surface tensions), and were 0.76 J/m² too high on average, most of all on nitrides, SiC and diamond, and their differences were worse than predicting none (1.04 against 0.54 J/m²). The dipole is unchecked. Where two metals' barriers were calculated to differ by 0.65 eV or more, the measured difference was typically a third of that, so a ranking of metals is the calculation's, and may not hold in real contacts. The 25 electron barriers that were calculated at 0.6 eV or less, with 1.5 eV or more for holes, were 0.5 eV too low on average. About a fifth of the library was added after this comparison: most of its magnets, ordered alloys and semimetals, every crystal of over 24 atoms, and those with Pr, Nd or a noble gas. Eleven electron barriers with those metals, seven of them Cr's, were then 0.77 eV off, or 0.43 without Cr on BN, which was 2.2 eV too low. Three more were stopped unfinished.", "properties": {"electron barrier": {"bar": "missed, with an error in a change of substrate of 0.63 eV, against a bar of 0.40 and 1.31 for predicting no change", "least_change_taken_as_resolved": "0.65 eV"}, "hole barrier": {"bar": "missed, with an error in a change of substrate of 0.80 eV, against a bar of 0.40 and 1.71 for predicting no change", "least_change_taken_as_resolved": "0.8 eV"}}, "failed": {"a barrier's change between two metals on one substrate": "an error of 0.44 eV, against a bar of 0.40 and 0.38 for predicting no change", "work of separation": "an error in a change of 1.04 J/m², against a bar of 0.45 and 0.54 for predicting no change"}}, "warnings": ["Spin–orbit coupling may close or invert HgCdTe₂'s gap, which these edges don't allow for, so they may be out by a few tenths of an eV.", "Under this face, HgCdTe₂'s ordered cell has planes with unlike shares of Hg and Cd, where a random alloy's are alike. So its bare levels and the values belong to this ordering and ending, and needn't be the alloy's.", "HgCdTe₂ is a small ordered cell, which stands for a crystal whose mixed atoms are usually disordered. Its gap and band edges may differ from a random one's by a few tenths of an eV.", "Nothing tests how far the two crystals would react in time, or whether this interface could be grown. Other faces, endings or oxygen contents can give very different values."], "caution": "Some of these results are doubtful; see the notes after them.", "substrate": {"formula": "HgCdTe2", "space_group": "P-4m2", "lattice_lengths_A": [4.609, 4.609, 6.555], "face": "(001)", "cells_in_the_ending": 2, "outer_planes_before_relaxing": "Hg, Te₂ at 1.6 Å", "on_the_relaxed_bare_face": "each element's outermost atom lies at a depth of 0.0 Å for Hg, 0.1 Å for Te and 1.8 Å for Cd", "hse06_gap_eV": 0.43, "r2scan_rvv10_gap_without_spin_orbit_coupling_eV": 0.29, "spin_orbit_coupling_included": true, "bare_ionisation_energy_eV": 5.07, "bare_electron_affinity_eV": 4.64}, "film": {"formula": "HfN", "space_group": "Fm-3m", "lattice_lengths_A": [4.514, 4.514, 4.514], "face": "(100)", "cells_in_the_ending": 1, "outer_planes_before_relaxing": "HfN, HfN at 2.3 Å", "on_the_relaxed_bare_face": "each element's outermost atom lies at a depth of 0.0 Å for N and 0.2 Å for Hf", "note": "The lattice lengths are the unstrained crystal's, and the bare levels the strained film's.", "bare_work_function_eV": 2.21}, "fit": "4 cells of HfN(100) on 2 of HgCdTe₂(001), with [01-1] along [110], in 42.5 Å² and 80 atoms; the film is strained by +2.1% and +2.1% in the plane and −0.4% along its normal", "values": {"electron_barrier_eV": -0.3, "hole_barrier_eV": 0.73, "work_of_separation_J_per_m2": 1.35, "shortest_distance_across_A": 2.8, "interface_dipole_eV": -2.14}, "standard_errors": {"electron_barrier_eV": 0.3, "hole_barrier_eV": 0.3, "interface_dipole_eV": 0.3}, "definitions": {"electron_barrier_eV": "The substrate's conduction edge less the Fermi level.", "hole_barrier_eV": "The Fermi level less the substrate's valence edge.", "work_of_separation_J_per_m2": "The energy to part the interface into two relaxed slabs, with the film still strained.", "shortest_distance_across_A": "The shortest distance between an atom of the substrate and one of the film.", "interface_dipole_eV": "How far joining raises the film's levels against the substrate's, from where a common vacuum level puts them.", "standard_errors": "Rough allowances for tied endings, a field in a slab, charge in r²SCAN's bands or a semimetal's gap on the k-mesh. They aren't statistical, and leave out the method's own error."}, "search": ["the learned potential PET-MAD, with D3's dispersion, relaxed 32 placings, and has a work of separation of 1.14 J/m² for this one", "HgCdTe₂(001) is made neutral by a partly filled outer plane, and ends, before relaxing and in 2 cells of its face, in Hg, Te₂ at 1.6 Å", "HfN ends, before relaxing and in one cell of its face, in HfN, HfN at 2.3 Å", "HgCdTe₂'s indices are on its ordered cell's axes, and its (001) is the (100) face of its parent zincblende"], "other_endings": [], "bonding": "shortest distance across 2.80 Å (Hf–Hg, the film's atom first); contacts within 1.17 times their covalent radii and 0.7 Å of both atoms' shortest: Hf–Hg 2.4 per nm² at 2.80 Å, Hf–Te 4.7 per nm² at 2.94 Å", "structure": {"cell_A": [[4.609, 4.609, 0.0], [-4.609, 4.609, 0.0], [0.0, 0.0, 50.4]], "symbols": "Hg Te Te Cd Cd Te Te Hg Hg Te Te Cd Cd Te Te Hg Hg Te Te Cd Cd Te Te Hg Hg Te Te Cd Cd Te Te Hg Hf N Hf N Hf N Hf N Hf N Hf N Hf N Hf N Hf N Hf N Hf N Hf N Hf N Hf N Hf N Hf N Hf N Hf N Hf N Hf N Hf N Hf N Hf N Hf N", "substrate_atoms": 32, "positions_from_the_learned_potential_A": [[0.0, 0.0, 6.5], [0.0, 6.58, 6.61], [-0.0, 2.63, 6.62], [-2.3, 6.91, 8.31], [2.3, 6.9, 8.31], [2.32, 4.6, 9.94], [-2.32, 4.6, 9.94], [0.0, 0.0, 11.59], [0.0, 4.61, 11.59], [-0.0, 6.91, 13.24], [0.0, 2.3, 13.24], [-2.3, 6.91, 14.87], [2.3, 6.91, 14.87], [2.3, 4.61, 16.5], [-2.3, 4.61, 16.5], [0.0, 0.0, 18.15], [0.0, 4.61, 18.15], [-0.0, 6.91, 19.79], [0.0, 2.3, 19.79], [-2.3, 6.91, 21.42], [2.3, 6.91, 21.42], [2.3, 4.61, 23.06], [-2.3, 4.61, 23.06], [0.0, 0.0, 24.7], [0.0, 4.61, 24.7], [-0.01, 6.9, 26.38], [-0.01, 2.31, 26.35], [2.24, 2.35, 27.99], [-2.26, 2.35, 28.0], [2.6, 4.61, 29.64], [-2.63, 4.61, 29.64], [-0.02, 6.12, 29.88], [-0.03, 4.52, 43.72], [-2.33, 4.52, 43.9], [-2.34, 4.52, 41.57], [-0.03, 4.52, 41.6], [-0.03, 4.52, 39.34], [-2.34, 4.52, 39.34], [-2.34, 4.52, 37.09], [-0.03, 4.52, 37.12], [-0.03, 4.53, 34.87], [-2.33, 4.52, 34.78], [-2.31, 4.52, 32.55], [-0.03, 4.48, 32.65], [2.28, 6.83, 43.72], [-0.03, 6.83, 43.9], [-0.03, 6.83, 41.57], [2.27, 6.83, 41.6], [2.27, 6.83, 39.34], [-0.03, 6.83, 39.34], [-0.03, 6.83, 37.09], [2.27, 6.82, 37.12], [2.26, 6.82, 34.87], [-0.03, 6.82, 34.8], [-0.03, 6.88, 32.64], [2.29, 6.83, 32.64], [-2.33, 6.83, 43.72], [-0.03, 2.22, 43.9], [-0.03, 2.22, 41.57], [-2.33, 6.83, 41.6], [-2.34, 6.83, 39.34], [-0.03, 2.22, 39.34], [-0.03, 2.21, 37.08], [-2.34, 6.82, 37.12], [-2.33, 6.82, 34.87], [-0.03, 2.21, 34.79], [-0.03, 2.18, 32.68], [-2.35, 6.83, 32.64], [-0.03, 9.13, 43.72], [2.27, 4.52, 43.9], [2.27, 4.52, 41.57], [-0.03, 9.13, 41.6], [-0.03, 9.13, 39.34], [2.27, 4.52, 39.34], [2.27, 4.52, 37.09], [-0.03, 9.13, 37.13], [-0.03, 9.11, 34.88], [2.27, 4.52, 34.78], [2.24, 4.52, 32.54], [-0.03, 9.12, 32.67]], "relaxed_positions_A": [[0.0, 0.0, 6.5], [0.0, 6.58, 6.61], [-0.0, 2.63, 6.62], [-2.3, 6.91, 8.31], [2.3, 6.9, 8.31], [2.32, 4.6, 9.94], [-2.32, 4.6, 9.94], [0.0, 0.0, 11.59], [0.0, 4.61, 11.59], [0.0, 6.91, 13.24], [0.0, 2.3, 13.24], [-2.3, 6.91, 14.87], [2.3, 6.91, 14.87], [2.3, 4.61, 16.5], [-2.3, 4.61, 16.5], [0.0, 0.0, 18.15], [0.0, 4.61, 18.15], [0.0, 6.91, 19.79], [0.0, 2.3, 19.79], [-2.3, 6.91, 21.42], [2.3, 6.91, 21.42], [2.3, 4.61, 23.06], [-2.3, 4.61, 23.06], [0.0, 0.0, 24.7], [0.0, 4.61, 24.7], [-0.01, 6.89, 26.36], [-0.01, 2.31, 26.32], [2.23, 2.25, 27.99], [-2.25, 2.25, 27.99], [2.57, 4.53, 29.61], [-2.6, 4.53, 29.61], [-0.01, 6.21, 29.91], [-0.03, 4.54, 43.7], [-2.33, 4.54, 43.89], [-2.33, 4.54, 41.56], [-0.03, 4.54, 41.59], [-0.03, 4.54, 39.32], [-2.33, 4.54, 39.32], [-2.33, 4.54, 37.06], [-0.03, 4.54, 37.13], [-0.03, 4.56, 34.87], [-2.33, 4.55, 34.75], [-2.32, 4.54, 32.54], [-0.03, 4.51, 32.66], [2.28, 6.85, 43.7], [-0.03, 6.85, 43.89], [-0.03, 6.85, 41.56], [2.28, 6.84, 41.59], [2.28, 6.85, 39.32], [-0.03, 6.85, 39.32], [-0.03, 6.85, 37.05], [2.28, 6.84, 37.13], [2.26, 6.85, 34.88], [-0.03, 6.85, 34.77], [-0.03, 6.9, 32.62], [2.29, 6.86, 32.64], [-2.33, 6.85, 43.7], [-0.03, 2.24, 43.89], [-0.03, 2.24, 41.56], [-2.33, 6.84, 41.59], [-2.33, 6.85, 39.32], [-0.03, 2.24, 39.32], [-0.03, 2.24, 37.05], [-2.33, 6.84, 37.13], [-2.32, 6.85, 34.88], [-0.03, 2.24, 34.76], [-0.03, 2.22, 32.66], [-2.35, 6.86, 32.64], [-0.03, 9.15, 43.7], [2.28, 4.54, 43.89], [2.28, 4.54, 41.56], [-0.03, 9.15, 41.59], [-0.03, 9.15, 39.32], [2.28, 4.54, 39.32], [2.27, 4.54, 37.06], [-0.03, 9.15, 37.14], [-0.03, 9.14, 34.88], [2.27, 4.55, 34.75], [2.26, 4.55, 32.54], [-0.03, 9.16, 32.67]], "largest_force_eV_per_A": 0.022}, "notes_on_the_results": {"known_limit": "Against measurements of liquid metals on crystals with a gap, this method's works of separation did worse than predicting no change. They are those of ideal, clean faces, and can be many times the measured ones, above all on diamond, SiC and nitrides. ", "warnings": ["HgCdTe₂'s bare levels, and so the dipole, are those of its partly filled plane, and may be far from a real surface's. So may the line-up, where the crystals hardly bond.", "The Fermi level has reached r²SCAN's own conduction band, whose carriers hold it back, so the barriers are less sure. The edges are read just behind the relaxed atoms.", "A negative barrier's size isn't reliable, since the edges were corrected after the charge had settled, and the k-mesh misses the band's extremum. It means that there is little or no barrier, and that the other is about the gap.", "The joined cell has rearranged, moving an atom of Hg in HgCdTe₂ by 2.1 Å, and another search could end elsewhere.", "Alone, the slab of HgCdTe₂ has rearranged, moving an atom of Hg by 1.5 Å. Its bare levels are that slab's, and the work is measured against it."]}, "run_times": ["structure search with the learned potential PET-MAD and D3 (80 atoms): 141 s on 16 vCPUs (AMD EPYC).", "r²SCAN+rVV10 potentials and edges of a bulk crystal in our DFT code (4 atoms): 4 s on 16 vCPUs (AMD EPYC).", "HSE06 band edges of a bulk crystal in our DFT code (4 atoms): 8 s on 16 vCPUs (AMD EPYC).", "r²SCAN+rVV10 relaxation of a slab in our DFT code, 3 runs (32 to 80 atoms): 60 to 649 s each on 16 vCPUs (Intel Xeon).", "r²SCAN+rVV10 single point of a slab in our DFT code, 3 runs (32 to 80 atoms): 135 to 663 s each on 16 vCPUs (Intel Xeon)."]}